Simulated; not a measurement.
{"material": "I4₁/amd TiO₂(101) on Pbcn CaNb₂O₆(100)", "family": "junctions of semiconductors and insulators", "design": {"substrate": "CaNb2O6", "film": "TiO2 I4_1/amd", "fit": 1}, "method": "One abrupt interface between two stoichiometric slabs in vacuum, at 0 K, with the film strained to the substrate. Indices are on the axes of each space group's standard setting. Each crystal was relaxed beforehand in r²SCAN+rVV10 in VASP. The learned potential PET-MAD ranked its faces and endings, and with D3 chose the arrangement, and but for magnetic metals and some other magnets set the film's thinning and inner displacements and each slab's far face, which DFT holds as they are. r²SCAN+rVV10 in our DFT code (PAW, 480 eV, dipole correction) relaxed up to 6 Å on each side of the interface, and the same atoms of each slab alone, for up to three pairs of endings. The values are those of the pair with the highest work of separation less the cost of its two cuts, which is the potential's less what the bare slabs gain in DFT. Band edges are those of the unstrained bulk crystals in HSE06, plus any spin–orbit shift from r²SCAN in VASP, lined up by the atoms' potentials in each slab's middle, and followed to the interface along any field there.", "check_against_measurements": {"summary": "The valence offsets were compared with published measurements on 103 pairs, whatever face was measured, and the conduction offsets on 40, many of them derived from measured gaps. They were 0.91 and 0.93 eV off (root mean square). Half of the valence offsets were within 0.38 eV, but 19 missed by over 1 eV, and the worst by 3.9 eV. Sorted afterwards, those with a face that is said to be made neutral by a partly filled plane, or with a warning of a field, did no better than predicting no change, and those with a gap of over 6 eV were about 1.2 eV off. The work and the dipole are unchecked. About a fifth of the library was added after this comparison: most of its magnets, ordered alloys and semimetals, every crystal of over 24 atoms, and those with Pr, Nd or a noble gas.", "properties": {"valence offset": {"bar": "missed, with a mean error in a change of 0.92 eV, against a bar of 0.35 and 1.76 for predicting no change", "least_change_taken_as_resolved": "0.95 eV"}, "conduction offset": {"bar": "missed, with a mean error in a change of 0.70 eV, against a bar of 0.35 and 1.42 for predicting no change", "least_change_taken_as_resolved": "0.95 eV"}}}, "known_limit": "Our DFT code often warns that a k-mesh, which is shifted off Γ, lacks the crystal's symmetry. For 107 bulk crystals with that warning, the HSE06 gaps were within 0.1 eV of VASP's. Its effect on the slabs is untested.", "warnings": ["Only those faces of CaNb₂O₆ that have small cells were tried, so it may have one of lower energy.", "Nothing tests how far the two crystals would react in time, or whether this interface could be grown. Other faces, endings or oxygen contents can give very different values."], "caution": "Some of these results are doubtful; see the notes after them.", "substrate": {"formula": "CaNb2O6", "space_group": "Pbcn", "lattice_lengths_A": [14.981, 5.737, 5.206], "face": "(100)", "cells_in_the_ending": 1, "outer_planes_before_relaxing": "Ca, O₄ at 1.4 Å, Nb₂ at 2.5 Å (the cut goes through a plane of Ca₂, and leaves it partly filled, with Ca)", "on_the_relaxed_bare_face": "each element's outermost atom lies at a depth of 0.0 Å for Ca, 0.8 Å for O and 2.0 Å for Nb", "hse06_gap_eV": 5.28, "r2scan_rvv10_gap_without_spin_orbit_coupling_eV": 4.18, "spin_orbit_coupling_included": true, "bare_ionisation_energy_eV": 4.62, "bare_electron_affinity_eV": -0.66}, "film": {"formula": "TiO2", "space_group": "I4_1/amd", "lattice_lengths_A": [3.785, 3.785, 9.516], "face": "(101)", "cells_in_the_ending": 1, "outer_planes_before_relaxing": "O, TiO at 0.8 Å, TiO at 1.5 Å, O at 2.3 Å", "on_the_relaxed_bare_face": "each element's outermost atom lies at a depth of 0.0 Å for O and 0.9 Å for Ti", "note": "The lattice lengths are the unstrained crystal's, and the bare levels the strained film's.", "hse06_gap_eV": 3.59, "r2scan_rvv10_gap_without_spin_orbit_coupling_eV": 2.48, "spin_orbit_coupling_included": false, "bare_ionisation_energy_eV": 8.62, "bare_electron_affinity_eV": 5.03}, "fit": "3 cells of TiO₂(101) on 2 of CaNb₂O₆(100), with [1-3-1] along [01-1], in 59.7 Å² and 216 atoms; the film is strained by +1.7% and +1.0% in the plane and −1.0% along its normal", "values": {"valence_offset_eV": -2.63, "conduction_offset_eV": -4.32, "work_of_separation_J_per_m2": 0.56, "shortest_distance_across_A": 2.25, "interface_dipole_eV": 1.37, "alignment": "staggered (type II), with the lower conduction edge in TiO₂ and the higher valence edge in CaNb₂O₆"}, "standard_errors": {"valence_offset_eV": 0.2, "conduction_offset_eV": 0.2, "interface_dipole_eV": 0.2}, "definitions": {"valence_offset_eV": "The film's valence edge less the substrate's.", "conduction_offset_eV": "The film's conduction edge less the substrate's.", "work_of_separation_J_per_m2": "The energy to part the interface into two relaxed slabs, with the film still strained.", "shortest_distance_across_A": "The shortest distance between an atom of the substrate and one of the film.", "interface_dipole_eV": "How far joining raises the film's levels against the substrate's, from where a common vacuum level puts them.", "standard_errors": "Rough allowances for tied endings, a field in a slab, charge in r²SCAN's bands or a semimetal's gap on the k-mesh. They aren't statistical, and leave out the method's own error."}, "search": ["the learned potential PET-MAD, with D3's dispersion, relaxed 32 placings, and has a work of separation of 0.78 J/m² for this one", "CaNb₂O₆ ends, before relaxing and in one cell of its face, in Ca, O₄ at 1.4 Å, Nb₂ at 2.5 Å (the cut goes through a plane of Ca₂, and leaves it partly filled, with Ca)", "TiO₂ ends, before relaxing and in one cell of its face, in O, TiO at 0.8 Å, TiO at 1.5 Å, O at 2.3 Å"], "other_endings": [], "bonding": "shortest distance across 2.25 Å (O–Ca, the film's atom first); contacts within 1.17 times their covalent radii and 0.7 Å of both atoms' shortest: O–Ca 5.0 per nm² at 2.25–2.56 Å", "structure": {"cell_A": [[5.206, 5.737, 0.0], [-5.206, 5.737, 0.0], [0.0, 0.0, 57.6]], "symbols": "Ca O O O O Nb Nb O O O O Nb Nb O O O O Ca Ca O O O O Nb Nb O O O O Nb Nb O O O O Ca Ca O O O O Nb Nb O O O O Nb Nb O O O O Ca Ca O O O O Nb Nb O O O O Nb Nb O O O O Ca Ca O O O O Nb Nb O O O O Nb Nb O O O O Ca Ca O O O O Nb Nb O O O O Nb Nb O O O O Ca O Ti O O Ti O O Ti O O Ti O O Ti O O Ti O O Ti O O Ti O O Ti O O Ti O O Ti O O Ti O O Ti O O Ti O O Ti O O Ti O O Ti O O Ti O O Ti O O Ti O O Ti O O Ti O O Ti O O Ti O O Ti O O Ti O O Ti O O Ti O O Ti O O Ti O O Ti O O Ti O O Ti O O Ti O O Ti O O Ti O", "substrate_atoms": 108, "positions_from_the_learned_potential_A": [[-1.23, 9.92, 7.24], [-2.04, 8.07, 8.02], [0.58, 3.45, 8.16], [-0.14, 6.04, 8.23], [2.55, 5.35, 8.32], [-1.56, 6.85, 9.22], [1.05, 4.71, 9.33], [-3.27, 6.57, 10.41], [-0.65, 10.7, 10.46], [-0.65, 7.83, 10.64], [1.95, 3.67, 10.68], [1.04, 1.8, 11.83], [-1.56, 9.68, 11.83], [-2.66, 8.22, 12.82], [-0.06, 8.99, 12.82], [0.49, 0.54, 12.97], [3.09, 5.2, 12.97], [-1.3, 7.02, 14.3], [1.3, 4.45, 14.3], [-0.49, 10.93, 15.63], [-3.09, 6.28, 15.63], [2.66, 3.26, 15.78], [0.06, 2.48, 15.78], [-1.04, 9.68, 16.77], [1.56, 1.79, 16.77], [0.65, 3.66, 17.93], [-1.96, 7.81, 17.93], [3.25, 4.95, 18.15], [0.65, 0.79, 18.15], [1.56, 4.66, 19.32], [-1.04, 6.81, 19.32], [0.06, 5.35, 20.31], [-2.54, 6.13, 20.31], [2.11, 3.41, 20.46], [-0.49, 8.06, 20.46], [1.3, 1.58, 21.79], [-1.3, 9.89, 21.79], [-2.11, 8.06, 23.12], [0.49, 3.41, 23.12], [-0.06, 6.13, 23.27], [2.54, 5.35, 23.27], [-1.56, 6.81, 24.28], [1.05, 4.66, 24.28], [-3.24, 6.51, 25.43], [-0.65, 10.68, 25.39], [-0.66, 7.8, 25.67], [1.95, 3.69, 25.65], [1.07, 1.72, 26.89], [-1.51, 9.65, 26.81], [-2.71, 8.3, 27.82], [0.01, 9.07, 27.78], [-4.55, 6.16, 28.01], [3.22, 5.19, 27.96], [1.29, 4.5, 28.69], [-1.23, 4.19, 7.24], [-2.04, 2.34, 8.02], [0.58, 9.19, 8.16], [-0.14, 0.3, 8.23], [-2.66, 5.35, 8.32], [3.65, 6.85, 9.22], [-4.16, 4.71, 9.33], [1.94, 6.57, 10.41], [-0.65, 4.96, 10.46], [-0.65, 2.09, 10.64], [-3.25, 3.67, 10.68], [1.04, 7.54, 11.83], [-1.56, 3.94, 11.83], [2.54, 8.22, 12.82], [-0.06, 3.26, 12.82], [0.49, 6.28, 12.97], [-2.11, 5.2, 12.97], [3.9, 7.02, 14.3], [-3.9, 4.45, 14.3], [-0.49, 5.2, 15.63], [2.11, 6.28, 15.63], [-2.54, 3.26, 15.78], [0.06, 8.22, 15.78], [-1.04, 3.94, 16.77], [1.56, 7.53, 16.77], [0.65, 9.4, 17.93], [3.25, 7.81, 17.93], [-1.96, 4.95, 18.15], [0.65, 6.53, 18.15], [-3.64, 4.66, 19.32], [4.16, 6.81, 19.32], [0.06, 11.08, 20.31], [2.66, 6.13, 20.31], [-3.09, 3.41, 20.46], [-0.49, 2.33, 20.46], [1.3, 7.32, 21.79], [-1.3, 4.16, 21.79], [3.09, 8.06, 23.12], [0.49, 9.15, 23.12], [-0.06, 0.39, 23.27], [-2.66, 5.35, 23.27], [3.64, 6.8, 24.28], [-4.17, 4.67, 24.27], [1.94, 6.52, 25.45], [-0.64, 4.94, 25.43], [-0.65, 2.02, 25.65], [-3.25, 3.66, 25.63], [1.04, 7.54, 26.86], [-1.55, 3.87, 26.79], [2.5, 8.28, 27.82], [-0.08, 3.14, 27.79], [0.48, 6.4, 28.1], [-1.93, 5.1, 28.01], [-3.73, 4.37, 29.05], [0.36, 2.42, 50.36], [-1.25, 2.42, 49.49], [3.45, 6.25, 49.69], [1.97, 8.16, 49.03], [1.58, 6.25, 48.97], [-0.28, 2.42, 48.0], [1.96, 6.25, 46.94], [0.18, 2.43, 46.12], [-0.23, 0.51, 45.99], [-1.71, 2.43, 45.49], [3.12, 6.25, 45.35], [1.25, 2.41, 44.6], [3.43, 6.26, 43.45], [1.56, 6.25, 42.69], [-4.02, 6.25, 42.55], [-0.29, 2.43, 42.01], [4.54, 6.25, 41.87], [2.68, 6.23, 41.12], [-0.35, 0.53, 39.97], [2.99, 6.25, 39.21], [2.61, 8.16, 39.07], [1.13, 2.43, 38.53], [-4.45, 6.25, 38.39], [4.1, 6.23, 37.64], [-4.14, 6.26, 36.49], [4.41, 6.25, 35.73], [-1.15, 2.43, 35.57], [2.55, 6.26, 35.11], [2.15, 8.17, 34.98], [0.38, 0.47, 34.12], [2.61, 8.12, 33.07], [-4.5, 6.26, 32.15], [0.34, 2.41, 32.07], [4.05, 6.25, 31.43], [-1.66, 2.4, 31.56], [1.92, 8.26, 30.72], [0.36, 10.07, 50.36], [-1.25, 10.07, 49.49], [-1.76, 8.16, 49.69], [1.97, 4.34, 49.03], [1.58, 2.42, 48.97], [-0.28, 10.07, 48.0], [1.96, 2.43, 46.94], [0.18, 10.08, 46.12], [-0.23, 8.16, 45.99], [3.49, 4.34, 45.49], [-2.09, 8.16, 45.35], [1.25, 10.06, 44.6], [-1.78, 8.18, 43.45], [1.56, 2.42, 42.69], [1.19, 8.16, 42.55], [-0.29, 10.07, 42.01], [-0.67, 8.16, 41.87], [-2.53, 8.14, 41.12], [-0.35, 8.18, 39.97], [-2.22, 8.16, 39.21], [2.61, 4.34, 39.07], [1.13, 10.07, 38.53], [0.76, 8.16, 38.39], [-1.11, 8.14, 37.64], [1.07, 8.18, 36.49], [-0.8, 8.16, 35.73], [-1.15, 10.08, 35.61], [-2.65, 8.16, 35.11], [2.18, 4.34, 35.02], [0.37, 8.2, 34.12], [2.65, 4.34, 33.14], [0.7, 8.14, 32.14], [0.34, 10.08, 31.98], [-1.15, 8.17, 31.42], [3.55, 4.34, 31.63], [1.91, 4.32, 30.82], [0.36, 6.25, 50.36], [-1.25, 6.25, 49.49], [-1.76, 4.34, 49.69], [-3.24, 6.25, 49.03], [-3.62, 4.34, 48.97], [-0.28, 6.25, 48.0], [-3.25, 4.34, 46.94], [0.18, 6.25, 46.12], [-0.23, 4.33, 45.99], [-1.71, 6.25, 45.49], [-2.09, 4.34, 45.35], [1.25, 6.23, 44.6], [-1.78, 4.35, 43.45], [-3.64, 4.34, 42.69], [1.19, 4.34, 42.55], [-0.29, 6.25, 42.01], [-0.67, 4.34, 41.87], [-2.53, 4.32, 41.12], [-0.35, 4.35, 39.97], [-2.22, 4.34, 39.21], [-2.6, 6.25, 39.07], [1.13, 6.25, 38.53], [0.76, 4.34, 38.39], [-1.11, 4.32, 37.64], [1.07, 4.35, 36.49], [-0.8, 4.34, 35.73], [-1.14, 6.25, 35.58], [-2.65, 4.34, 35.08], [-3.05, 6.25, 34.98], [0.37, 4.33, 34.14], [-2.58, 6.29, 33.06], [0.66, 4.33, 32.23], [0.35, 6.26, 32.06], [-1.13, 4.34, 31.41], [-1.65, 6.28, 31.54], [-3.27, 6.17, 30.72]], "relaxed_positions_A": [[-1.23, 9.92, 7.24], [-2.04, 8.07, 8.02], [0.58, 3.45, 8.16], [-0.14, 6.04, 8.23], [2.55, 5.35, 8.32], [-1.56, 6.85, 9.22], [1.05, 4.71, 9.33], [-3.27, 6.57, 10.41], [-0.65, 10.7, 10.46], [-0.65, 7.83, 10.64], [1.95, 3.67, 10.68], [1.04, 1.8, 11.83], [-1.56, 9.68, 11.83], [-2.66, 8.22, 12.82], [-0.06, 8.99, 12.82], [0.49, 0.54, 12.97], [3.09, 5.2, 12.97], [-1.3, 7.02, 14.3], [1.3, 4.45, 14.3], [-0.49, 10.93, 15.63], [-3.09, 6.28, 15.63], [2.66, 3.26, 15.78], [0.06, 2.48, 15.78], [-1.04, 9.68, 16.77], [1.56, 1.79, 16.77], [0.65, 3.66, 17.93], [-1.96, 7.81, 17.93], [3.25, 4.95, 18.15], [0.65, 0.79, 18.15], [1.56, 4.66, 19.32], [-1.04, 6.81, 19.32], [0.06, 5.35, 20.31], [-2.54, 6.13, 20.31], [2.11, 3.41, 20.46], [-0.49, 8.06, 20.46], [1.3, 1.58, 21.79], [-1.3, 9.89, 21.79], [-2.11, 8.06, 23.12], [0.49, 3.41, 23.12], [-0.06, 6.13, 23.27], [2.54, 5.35, 23.27], [-1.57, 6.81, 24.27], [1.04, 4.66, 24.27], [-3.24, 6.51, 25.44], [-0.65, 10.68, 25.4], [-0.66, 7.81, 25.66], [1.95, 3.69, 25.65], [1.04, 1.71, 26.88], [-1.52, 9.65, 26.79], [-2.73, 8.29, 27.82], [-0.02, 9.05, 27.79], [-4.61, 6.17, 28.02], [3.21, 5.19, 27.94], [1.29, 4.49, 28.67], [-1.23, 4.19, 7.24], [-2.04, 2.34, 8.02], [0.58, 9.19, 8.16], [-0.14, 0.3, 8.23], [-2.66, 5.35, 8.32], [3.65, 6.85, 9.22], [-4.16, 4.71, 9.33], [1.94, 6.57, 10.41], [-0.65, 4.96, 10.46], [-0.65, 2.09, 10.64], [-3.25, 3.67, 10.68], [1.04, 7.54, 11.83], [-1.56, 3.94, 11.83], [2.54, 8.22, 12.82], [-0.06, 3.26, 12.82], [0.49, 6.28, 12.97], [-2.11, 5.2, 12.97], [3.9, 7.02, 14.3], [-3.9, 4.45, 14.3], [-0.49, 5.2, 15.63], [2.11, 6.28, 15.63], [-2.54, 3.26, 15.78], [0.06, 8.22, 15.78], [-1.04, 3.94, 16.77], [1.56, 7.53, 16.77], [0.65, 9.4, 17.93], [3.25, 7.81, 17.93], [-1.96, 4.95, 18.15], [0.65, 6.53, 18.15], [-3.64, 4.66, 19.32], [4.16, 6.81, 19.32], [0.06, 11.08, 20.31], [2.66, 6.13, 20.31], [-3.09, 3.41, 20.46], [-0.49, 2.33, 20.46], [1.3, 7.32, 21.79], [-1.3, 4.16, 21.79], [3.09, 8.06, 23.12], [0.49, 9.15, 23.12], [-0.06, 0.39, 23.27], [-2.66, 5.35, 23.27], [3.63, 6.8, 24.27], [-4.17, 4.67, 24.25], [1.94, 6.53, 25.45], [-0.63, 4.93, 25.43], [-0.64, 2.03, 25.65], [-3.25, 3.65, 25.63], [1.02, 7.53, 26.85], [-1.56, 3.86, 26.76], [2.48, 8.27, 27.83], [-0.11, 3.13, 27.8], [0.45, 6.37, 28.07], [-1.96, 5.11, 27.98], [-3.74, 4.37, 29.0], [0.38, 2.43, 50.38], [-1.22, 2.43, 49.51], [3.48, 6.25, 49.7], [2.0, 8.16, 49.04], [1.61, 6.25, 48.99], [-0.25, 2.42, 48.02], [1.99, 6.25, 46.96], [0.21, 2.43, 46.13], [-0.2, 0.51, 46.0], [-1.68, 2.43, 45.51], [3.15, 6.25, 45.36], [1.28, 2.41, 44.61], [3.46, 6.27, 43.46], [1.59, 6.25, 42.71], [-3.99, 6.25, 42.57], [-0.26, 2.43, 42.03], [4.57, 6.25, 41.88], [2.71, 6.23, 41.13], [-0.33, 0.53, 39.98], [3.01, 6.25, 39.23], [2.64, 8.16, 39.09], [1.16, 2.43, 38.55], [-4.42, 6.25, 38.4], [4.13, 6.23, 37.65], [-4.11, 6.27, 36.5], [4.44, 6.25, 35.75], [-1.13, 2.43, 35.61], [2.58, 6.26, 35.11], [2.18, 8.16, 34.97], [0.39, 0.48, 34.15], [2.62, 8.11, 33.06], [-4.51, 6.26, 32.17], [0.32, 2.41, 32.09], [4.05, 6.25, 31.44], [-1.67, 2.4, 31.53], [1.9, 8.27, 30.73], [0.38, 10.07, 50.38], [-1.22, 10.07, 49.51], [-1.73, 8.16, 49.7], [2.0, 4.34, 49.04], [1.61, 2.43, 48.99], [-0.25, 10.07, 48.02], [1.99, 2.43, 46.96], [0.21, 10.08, 46.13], [-0.2, 8.16, 46.0], [3.52, 4.34, 45.51], [-2.06, 8.16, 45.36], [1.28, 10.06, 44.61], [-1.75, 8.18, 43.46], [1.59, 2.43, 42.71], [1.22, 8.16, 42.57], [-0.26, 10.08, 42.03], [-0.64, 8.16, 41.88], [-2.5, 8.15, 41.13], [-0.33, 8.18, 39.98], [-2.19, 8.16, 39.23], [2.64, 4.34, 39.09], [1.16, 10.08, 38.55], [0.79, 8.16, 38.4], [-1.08, 8.15, 37.65], [1.1, 8.18, 36.5], [-0.77, 8.16, 35.75], [-1.13, 10.07, 35.63], [-2.62, 8.16, 35.11], [2.2, 4.34, 35.01], [0.39, 8.18, 34.15], [2.65, 4.35, 33.13], [0.69, 8.15, 32.16], [0.32, 10.08, 32.04], [-1.15, 8.17, 31.43], [3.55, 4.34, 31.61], [1.89, 4.31, 30.82], [0.38, 6.25, 50.38], [-1.22, 6.25, 49.51], [-1.73, 4.34, 49.7], [-3.21, 6.25, 49.04], [-3.59, 4.34, 48.99], [-0.25, 6.25, 48.02], [-3.22, 4.34, 46.96], [0.21, 6.26, 46.13], [-0.2, 4.34, 46.0], [-1.68, 6.25, 45.51], [-2.06, 4.34, 45.36], [1.28, 6.23, 44.61], [-1.75, 4.35, 43.46], [-3.61, 4.34, 42.71], [1.22, 4.34, 42.57], [-0.26, 6.25, 42.03], [-0.64, 4.34, 41.88], [-2.5, 4.32, 41.13], [-0.33, 4.35, 39.98], [-2.19, 4.34, 39.23], [-2.57, 6.25, 39.09], [1.16, 6.25, 38.55], [0.79, 4.34, 38.4], [-1.08, 4.32, 37.65], [1.1, 4.35, 36.5], [-0.77, 4.34, 35.75], [-1.13, 6.25, 35.61], [-2.62, 4.34, 35.07], [-3.03, 6.25, 34.97], [0.38, 4.33, 34.16], [-2.58, 6.3, 33.06], [0.65, 4.33, 32.23], [0.33, 6.26, 32.08], [-1.13, 4.34, 31.42], [-1.67, 6.28, 31.52], [-3.3, 6.15, 30.73]], "largest_force_eV_per_A": 0.053}, "notes_on_the_results": {"warnings": ["CaNb₂O₆'s bare levels, and so the dipole, are those of its partly filled plane, and may be far from a real surface's. So may the line-up, where the crystals hardly bond.", "The slab of TiO₂ carries a field, by which its levels are put 0.26 eV lower at the interface than in its middle. The values are less sure for that.", "In r²SCAN's narrower gaps the two crystals' bands overlap, so charge that passes between them may make the offsets too small."]}, "run_times": ["structure search with the learned potential PET-MAD and D3 (216 atoms): 468 s on 16 vCPUs (AMD EPYC).", "r²SCAN+rVV10 potentials and edges of a bulk crystal in our DFT code, 2 runs (6 to 36 atoms): 7 to 12 s each on 16 vCPUs (AMD EPYC, Intel Xeon).", "HSE06 band edges of a bulk crystal in our DFT code (36 atoms): 21 s on 60 vCPUs (AMD EPYC).", "HSE06 band edges of a bulk crystal in our DFT code (6 atoms): 8 s on 16 vCPUs (AMD EPYC).", "r²SCAN+rVV10 relaxation of a slab in our DFT code, 3 runs (108 to 216 atoms): 116 to 501 s each on 16 vCPUs (AMD EPYC, Intel Xeon).", "r²SCAN+rVV10 single point of a slab in our DFT code (216 atoms): 338 s on 60 vCPUs (Intel Xeon).", "r²SCAN+rVV10 single point of a slab in our DFT code, 2 runs (108 atoms): 91 to 93 s each on 16 vCPUs (Intel Xeon)."]}